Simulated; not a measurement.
{"material": "I4₁/amd YSi₂(001) on P-4m2 InGaP₂(001) [zincblende (100)]", "family": "metals on semiconductors and insulators", "design": {"substrate": "InGaP2", "film": "YSi2", "fit": 1}, "method": "One abrupt interface between two stoichiometric slabs in vacuum, at 0 K, with the film strained to the substrate. Indices are on the axes of each space group's standard setting. Each crystal was relaxed beforehand in r²SCAN+rVV10 in VASP. The learned potential PET-MAD ranked its faces and endings, and with D3 chose the arrangement, and but for magnetic metals and some other magnets set the film's thinning and inner displacements and each slab's far face, which DFT holds as they are. r²SCAN+rVV10 in our DFT code (PAW, 480 eV, dipole correction) relaxed up to 6 Å on each side of the interface, and the same atoms of each slab alone, for up to three pairs of endings. The values are those of the pair with the highest work of separation less the cost of its two cuts, which is the potential's less what the bare slabs gain in DFT. Band edges are those of the unstrained bulk crystals in HSE06, plus any spin–orbit shift from r²SCAN in VASP, lined up by the atoms' potentials in each slab's middle, and followed to the interface along any field there.", "check_against_measurements": {"summary": "The barriers were compared with published measurements on 249 pairs, whatever face was measured and with a pair's two barriers related by its measured gap, and were 0.45 eV off for electrons and 0.53 for holes (root mean square), with the largest misses on wide gaps. Their differences between two substrates under one metal beat predicting none, though for electrons only narrowly without the gaps of over 5 eV, but those between two metals on one substrate didn't: they were 0.44 eV off against 0.38, though 70% of those measured at 0.2 eV or more had the right sign. The works were compared with those of 62 pairs, mostly from liquid drops on ceramics or glass and then raised by 28% (the median by which the solid metals' calculated surface energies exceed their liquids' measured surface tensions), and were 0.76 J/m² too high on average, most of all on nitrides, SiC and diamond, and their differences were worse than predicting none (1.04 against 0.54 J/m²). The dipole is unchecked. Where two metals' barriers were calculated to differ by 0.65 eV or more, the measured difference was typically a third of that, so a ranking of metals is the calculation's, and may not hold in real contacts. The 25 electron barriers that were calculated at 0.6 eV or less, with 1.5 eV or more for holes, were 0.5 eV too low on average. About a fifth of the library was added after this comparison: most of its magnets, ordered alloys and semimetals, every crystal of over 24 atoms, and those with Pr, Nd or a noble gas. Eleven electron barriers with those metals, seven of them Cr's, were then 0.77 eV off, or 0.43 without Cr on BN, which was 2.2 eV too low. Three more were stopped unfinished.", "properties": {"electron barrier": {"bar": "missed, with an error in a change of substrate of 0.63 eV, against a bar of 0.40 and 1.31 for predicting no change", "least_change_taken_as_resolved": "0.65 eV"}, "hole barrier": {"bar": "missed, with an error in a change of substrate of 0.80 eV, against a bar of 0.40 and 1.71 for predicting no change", "least_change_taken_as_resolved": "0.8 eV"}}, "failed": {"a barrier's change between two metals on one substrate": "an error of 0.44 eV, against a bar of 0.40 and 0.38 for predicting no change", "work of separation": "an error in a change of 1.04 J/m², against a bar of 0.45 and 0.54 for predicting no change"}}, "warnings": ["Under this face, InGaP₂'s ordered cell has planes with unlike shares of In and Ga, where a random alloy's are alike. So its bare levels and the values belong to this ordering and ending, and needn't be the alloy's.", "InGaP₂ is a small ordered cell, which stands for a crystal whose mixed atoms are usually disordered. Its gap and band edges may differ from a random one's by a few tenths of an eV.", "Nothing tests how far the two crystals would react in time, or whether this interface could be grown. Other faces, endings or oxygen contents can give very different values."], "caution": "Some of these results are doubtful; see the notes after them.", "substrate": {"formula": "InGaP2", "space_group": "P-4m2", "lattice_lengths_A": [3.985, 3.985, 5.709], "face": "(001)", "cells_in_the_ending": 2, "outer_planes_before_relaxing": "Ga, P₂ at 1.3 Å, In₂ at 2.9 Å", "on_the_relaxed_bare_face": "each element's outermost atom lies at a depth of 0.0 Å for Ga, 0.1 Å for P and 1.7 Å for In", "hse06_gap_eV": 1.78, "r2scan_rvv10_gap_without_spin_orbit_coupling_eV": 1.39, "spin_orbit_coupling_included": true, "bare_ionisation_energy_eV": 5.33, "bare_electron_affinity_eV": 3.55}, "film": {"formula": "YSi2", "space_group": "I4_1/amd", "lattice_lengths_A": [3.953, 3.953, 14.593], "face": "(001)", "cells_in_the_ending": 1, "outer_planes_before_relaxing": "Si, Y at 1.2 Å, Si at 2.4 Å", "on_the_relaxed_bare_face": "each element's outermost atom lies at a depth of 0.0 Å for Si and 1.1 Å for Y", "note": "The lattice lengths are the unstrained crystal's, and the bare levels the strained film's.", "bare_work_function_eV": 4.55}, "fit": "2 cells of YSi₂(001) on 2 of InGaP₂(001), with [110] along [110], in 31.8 Å² and 56 atoms; the film is strained by +0.8% and +0.8% in the plane and −1.1% along its normal", "values": {"electron_barrier_eV": 1.28, "hole_barrier_eV": 0.5, "work_of_separation_J_per_m2": 1.4, "shortest_distance_across_A": 2.51, "interface_dipole_eV": -0.29}, "standard_errors": {}, "definitions": {"electron_barrier_eV": "The substrate's conduction edge less the Fermi level.", "hole_barrier_eV": "The Fermi level less the substrate's valence edge.", "work_of_separation_J_per_m2": "The energy to part the interface into two relaxed slabs, with the film still strained.", "shortest_distance_across_A": "The shortest distance between an atom of the substrate and one of the film.", "interface_dipole_eV": "How far joining raises the film's levels against the substrate's, from where a common vacuum level puts them."}, "search": ["the learned potential PET-MAD, with D3's dispersion, relaxed 32 placings of 2 pairs of endings, and has a work of separation of 1.34 J/m² for this one", "InGaP₂(001) is made neutral by a partly filled outer plane, and ends, before relaxing and in 2 cells of its face, in Ga, P₂ at 1.3 Å, In₂ at 2.9 Å", "YSi₂ ends, before relaxing and in one cell of its face, in Si, Y at 1.2 Å, Si at 2.4 Å", "InGaP₂'s indices are on its ordered cell's axes, and its (001) is the (100) face of its parent zincblende"], "other_endings": ["in the same DFT with InGaP₂ ending in In, P₂ at 1.5 Å, Ga₂ at 2.9 Å, which ranks 0.21 J/m² behind: electron barrier 1.30 eV, hole barrier 0.48 eV, dipole +0.13 eV and work of separation 1.26 J/m², with a bare ionisation energy of 4.90 eV for InGaP₂ and Si–In nearest across (its joined cell's furthest atom, of In, moved 0.79 Å)"], "bonding": "shortest distance across 2.51 Å (Si–Ga, the film's atom first); contacts within 1.17 times their covalent radii and 0.7 Å of both atoms' shortest: Si–Ga 6.3 per nm² at 2.51 Å, Y–P 6.3 per nm² at 3.05 Å, Y–Ga 6.3 per nm² at 3.09 Å", "structure": {"cell_A": [[3.985, 3.985, 0.0], [-3.985, 3.985, 0.0], [0.0, 0.0, 50.4]], "symbols": "Ga P P In In P P Ga Ga P P In In P P Ga Ga P P In In P P Ga Ga P P In In P P Ga Si Y Si Si Y Si Si Y Si Si Y Si Si Y Si Si Y Si Si Y Si Si Y Si", "substrate_atoms": 32, "positions_from_the_learned_potential_A": [[-1.99, 5.98, 7.54], [1.99, 4.18, 7.62], [-1.99, 3.79, 7.62], [-0.0, 7.97, 9.26], [-0.0, 3.98, 9.26], [0.0, 5.97, 10.82], [-0.0, 1.99, 10.82], [1.99, 1.99, 12.12], [-1.99, 1.99, 12.12], [1.99, 3.98, 13.42], [-1.99, 3.98, 13.42], [0.0, 0.0, 14.97], [0.0, 3.98, 14.97], [0.0, 5.98, 16.52], [0.0, 1.99, 16.52], [1.99, 1.99, 17.83], [-1.99, 1.99, 17.83], [1.99, 3.98, 19.13], [-1.99, 3.98, 19.13], [0.0, 0.0, 20.68], [0.0, 3.98, 20.68], [0.0, 5.98, 22.23], [0.0, 1.99, 22.23], [1.99, 1.99, 23.54], [-1.99, 1.99, 23.54], [1.99, 3.99, 24.83], [-1.99, 3.97, 24.83], [0.0, 0.0, 26.4], [0.0, 3.98, 26.4], [-0.22, 5.97, 27.96], [0.21, 1.99, 27.97], [1.99, 5.97, 28.64], [-1.99, 5.97, 42.86], [0.0, 7.96, 41.78], [-1.99, 5.97, 40.58], [0.01, 5.97, 39.35], [2.0, 3.98, 38.17], [0.01, 5.97, 37.05], [0.0, 7.96, 35.82], [-1.99, 5.97, 34.69], [-0.0, 7.96, 33.53], [1.99, 4.02, 32.31], [-0.02, 5.97, 30.97], [1.99, 3.86, 30.02], [1.99, 5.97, 42.86], [0.0, 3.98, 41.78], [2.0, 5.97, 40.58], [0.01, 1.99, 39.35], [-1.98, 3.98, 38.17], [0.01, 1.99, 37.05], [0.0, 3.98, 35.82], [2.0, 5.97, 34.73], [0.0, 3.98, 33.53], [-1.99, 3.94, 32.32], [0.02, 1.99, 30.97], [-2.0, 4.1, 30.03]], "relaxed_positions_A": [[-1.99, 5.98, 7.54], [1.99, 4.18, 7.62], [-1.99, 3.79, 7.62], [-0.0, 7.97, 9.26], [-0.0, 3.98, 9.26], [0.0, 5.97, 10.82], [-0.0, 1.99, 10.82], [1.99, 1.99, 12.12], [-1.99, 1.99, 12.12], [1.99, 3.98, 13.42], [-1.99, 3.98, 13.42], [0.0, 0.0, 14.97], [0.0, 3.98, 14.97], [0.0, 5.98, 16.52], [0.0, 1.99, 16.52], [1.99, 1.99, 17.83], [-1.99, 1.99, 17.83], [1.99, 3.98, 19.13], [-1.99, 3.98, 19.13], [0.0, 0.0, 20.68], [0.0, 3.98, 20.68], [0.0, 5.98, 22.23], [0.0, 1.99, 22.23], [1.99, 1.99, 23.54], [-1.99, 1.99, 23.54], [1.99, 3.99, 24.84], [-1.99, 3.97, 24.84], [-0.0, -0.0, 26.41], [-0.0, 3.98, 26.41], [-0.21, 5.98, 27.98], [0.21, 1.99, 27.98], [1.99, 5.97, 28.67], [-2.0, 5.97, 42.78], [-0.01, 7.96, 41.69], [-2.0, 5.97, 40.49], [-0.0, 5.97, 39.26], [1.99, 3.98, 38.08], [0.0, 5.97, 36.96], [-0.0, 7.97, 35.74], [-1.99, 5.97, 34.62], [-0.0, 7.97, 33.45], [1.99, 4.02, 32.24], [-0.01, 5.97, 31.02], [1.99, 3.82, 29.96], [1.98, 5.97, 42.78], [-0.01, 3.98, 41.69], [1.99, 5.97, 40.49], [-0.0, 1.99, 39.26], [-1.99, 3.98, 38.08], [0.0, 1.99, 36.96], [-0.0, 3.98, 35.74], [1.99, 5.97, 34.66], [-0.0, 3.98, 33.45], [-1.99, 3.94, 32.24], [0.01, 1.99, 31.02], [-1.99, 4.14, 29.96]], "largest_force_eV_per_A": 0.033}, "notes_on_the_results": {"known_limit": "Against measurements of liquid metals on crystals with a gap, this method's works of separation did worse than predicting no change. They are those of ideal, clean faces, and can be many times the measured ones, above all on diamond, SiC and nitrides. ", "warnings": ["InGaP₂'s bare levels, and so the dipole, are those of its partly filled plane, and may be far from a real surface's. So may the line-up, where the crystals hardly bond."]}, "run_times": ["structure search with the learned potential PET-MAD and D3 (56 atoms): 132 s on 16 vCPUs (AMD EPYC).", "r²SCAN+rVV10 potentials and edges of a bulk crystal in our DFT code (4 atoms): 5 s on 16 vCPUs (AMD EPYC).", "HSE06 band edges of a bulk crystal in our DFT code (4 atoms): 8 s on 16 vCPUs (AMD EPYC).", "r²SCAN+rVV10 relaxation of a slab in our DFT code, 5 runs (24 to 56 atoms): 21 to 84 s each on 16 vCPUs (AMD EPYC).", "r²SCAN+rVV10 single point of a slab in our DFT code, 5 runs (24 to 56 atoms): 22 to 130 s each on 16 vCPUs (AMD EPYC, Intel Xeon)."]}